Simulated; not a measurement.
{"material": "R-3m NaYS₂(10-14) on Fm-3m PbF₂(110)", "family": "junctions of semiconductors and insulators", "design": {"substrate": "PbF2", "film": "NaYS2", "fit": 1}, "method": "One abrupt interface between two stoichiometric slabs in vacuum, at 0 K, with the film strained to the substrate. Indices are on the axes of each space group's standard setting. Each crystal was relaxed beforehand in r²SCAN+rVV10 in VASP. The learned potential PET-MAD ranked its faces and endings, and with D3 chose the arrangement, and but for magnetic metals and some other magnets set the film's thinning and inner displacements and each slab's far face, which DFT holds as they are. r²SCAN+rVV10 in our DFT code (PAW, 480 eV, dipole correction) relaxed up to 6 Å on each side of the interface, and the same atoms of each slab alone, for up to three pairs of endings. The values are those of the pair with the highest work of separation less the cost of its two cuts, which is the potential's less what the bare slabs gain in DFT. Band edges are those of the unstrained bulk crystals in HSE06, plus any spin–orbit shift, lined up by the atoms' potentials in each slab's middle, and followed to the interface along any field there. The spin–orbit shifts of PbF₂ are HSE06's own, on that build. They're how far the whole zone's edges move, against the mean potential, when the coupling is turned on. The spin–orbit shifts of NaYS₂ are from r²SCAN in VASP.", "check_against_measurements": {"summary": "The valence offsets were compared with published measurements on 103 pairs, whatever face was measured, and the conduction offsets on 40, many of them derived from measured gaps. They were 0.91 and 0.93 eV off (root mean square). Half of the valence offsets were within 0.38 eV, but 19 missed by over 1 eV, and the worst by 3.9 eV. Sorted afterwards, those with a face that is said to be made neutral by a partly filled plane, or with a warning of a field, did no better than predicting no change, and those with a gap of over 6 eV were about 1.2 eV off. The work and the dipole are unchecked. About a fifth of the library was added after this comparison: most of its magnets, ordered alloys and semimetals, every crystal of over 24 atoms, and those with Pr, Nd or a noble gas.", "properties": {"valence offset": {"bar": "missed, with a mean error in a change of 0.92 eV, against a bar of 0.35 and 1.76 for predicting no change", "least_change_taken_as_resolved": "0.95 eV"}, "conduction offset": {"bar": "missed, with a mean error in a change of 0.70 eV, against a bar of 0.35 and 1.42 for predicting no change", "least_change_taken_as_resolved": "0.95 eV"}}}, "known_limit": "Our DFT code often warns that a k-mesh, which is shifted off Γ, lacks the crystal's symmetry. For 107 bulk crystals with that warning, the HSE06 gaps were within 0.1 eV of VASP's. Its effect on the slabs is untested.", "warnings": ["Nothing tests how far the two crystals would react in time, or whether this interface could be grown. Other faces, endings or oxygen contents can give very different values."], "caution": "Some of these results are doubtful; see the notes after them.", "substrate": {"formula": "PbF2", "space_group": "Fm-3m", "lattice_lengths_A": [5.894, 5.894, 5.894], "face": "(110)", "cells_in_the_ending": 1, "outer_planes_before_relaxing": "PbF₂, PbF₂ at 2.1 Å", "on_the_relaxed_bare_face": "each element's outermost atom lies at a depth of 0.0 Å for Pb and 0.1 Å for F", "hse06_gap_eV": 5.32, "r2scan_rvv10_gap_without_spin_orbit_coupling_eV": 4.88, "spin_orbit_coupling_included": true, "bare_ionisation_energy_eV": 7.14, "bare_electron_affinity_eV": 1.81}, "film": {"formula": "NaYS2", "space_group": "R-3m", "lattice_lengths_A": [3.959, 3.959, 19.667], "face": "(10-14)", "cells_in_the_ending": 1, "outer_planes_before_relaxing": "NaYS₂, NaYS₂ at 2.9 Å", "on_the_relaxed_bare_face": "each element's outermost atom lies at a depth of 0.0 Å for S, 0.1 Å for Na and 0.3 Å for Y", "note": "The lattice lengths are the unstrained crystal's, and the bare levels the strained film's.", "hse06_gap_eV": 3.18, "r2scan_rvv10_gap_without_spin_orbit_coupling_eV": 2.63, "spin_orbit_coupling_included": true, "bare_ionisation_energy_eV": 5.77, "bare_electron_affinity_eV": 2.59}, "fit": "3 cells of NaYS₂(10-14) on 4 of PbF₂(110), with [20-2-1] along [1-10], in 98.2 Å² and 192 atoms; the film is strained by +4.3% and −0.8% in the plane and −0.7% along its normal", "values": {"valence_offset_eV": 2.28, "conduction_offset_eV": 0.14, "work_of_separation_J_per_m2": 0.83, "shortest_distance_across_A": 2.22, "interface_dipole_eV": 0.92, "alignment": "between types I and II, as the two conduction edges are nearly level"}, "standard_errors": {}, "definitions": {"valence_offset_eV": "The film's valence edge less the substrate's.", "conduction_offset_eV": "The film's conduction edge less the substrate's.", "work_of_separation_J_per_m2": "The energy to part the interface into two relaxed slabs, with the film still strained.", "shortest_distance_across_A": "The shortest distance between an atom of the substrate and one of the film.", "interface_dipole_eV": "How far joining raises the film's levels against the substrate's, from where a common vacuum level puts them."}, "search": ["the learned potential PET-MAD, with D3's dispersion, relaxed 32 placings, and has a work of separation of 0.89 J/m² for this one", "PbF₂ ends, before relaxing and in one cell of its face, in PbF₂, PbF₂ at 2.1 Å", "NaYS₂ ends, before relaxing and in one cell of its face, in NaYS₂, NaYS₂ at 2.9 Å"], "other_endings": [], "bonding": "shortest distance across 2.22 Å (Y–F, the film's atom first); contacts within 1.17 times their covalent radii and 0.7 Å of both atoms' shortest: Y–F 4.1 per nm² at 2.22–2.30 Å, Na–F 4.1 per nm² at 2.35–2.49 Å, S–Pb 4.1 per nm² at 2.72–2.80 Å", "structure": {"cell_A": [[8.335, 0.0, 0.0], [0.0, 11.787, 0.0], [0.0, 0.0, 50.4]], "symbols": "Pb F F Pb F F Pb F F Pb F F Pb F F Pb F F Pb F F Pb F F Pb F F Pb F F Pb F F Pb F F Pb F F Pb F F Pb F F Pb F F Pb F F Pb F F Pb F F Pb F F Pb F F Pb F F Pb F F Pb F F Pb F F Pb F F Pb F F Pb F F Pb F F Pb F F Pb F F Pb F F Pb F F Pb F F Pb F F Pb F F S Na Y S S Na Y S S Na Y S S Na Y S S Na Y S S Na Y S S Na Y S S Na Y S S Na Y S S Na Y S S Na Y S S Na Y S S Na Y S S Na Y S S Na Y S S Na Y S S Na Y S S Na Y S S Na Y S S Na Y S S Na Y S", "substrate_atoms": 108, "positions_from_the_learned_potential_A": [[8.32, 11.78, 7.17], [2.09, 1.39, 7.24], [2.08, 4.5, 7.21], [2.08, 2.95, 9.05], [8.33, 4.49, 9.07], [4.17, 1.4, 9.08], [8.33, 11.78, 11.3], [2.08, 1.46, 11.29], [2.09, 4.43, 11.28], [2.08, 2.95, 13.36], [0.0, 4.42, 13.36], [0.0, 1.47, 13.36], [0.0, 0.0, 15.44], [2.08, 1.47, 15.44], [2.08, 4.42, 15.44], [2.08, 2.95, 17.52], [0.0, 4.42, 17.52], [0.0, 1.47, 17.52], [8.32, 11.77, 19.6], [2.08, 1.44, 19.62], [2.09, 4.45, 19.62], [2.08, 2.95, 21.68], [0.01, 4.39, 21.64], [0.01, 1.5, 21.64], [8.25, 0.09, 23.72], [2.05, 1.68, 23.99], [2.05, 4.2, 23.99], [8.32, 5.89, 7.17], [2.09, 7.28, 7.24], [2.08, 10.39, 7.21], [2.08, 8.84, 9.05], [8.33, 10.38, 9.07], [4.17, 7.29, 9.08], [8.33, 5.89, 11.3], [2.08, 7.35, 11.29], [2.09, 10.32, 11.28], [2.08, 8.84, 13.36], [0.0, 10.31, 13.36], [0.0, 7.37, 13.36], [0.0, 5.89, 15.44], [2.08, 7.37, 15.44], [2.08, 10.31, 15.44], [2.08, 8.84, 17.52], [0.0, 10.31, 17.52], [0.0, 7.37, 17.52], [8.32, 5.91, 19.59], [2.08, 7.45, 19.72], [2.08, 10.23, 19.72], [2.09, 8.84, 21.69], [0.01, 10.28, 21.69], [0.01, 7.39, 21.69], [8.25, 5.8, 23.72], [2.06, 7.05, 24.28], [2.06, 10.62, 24.28], [4.15, 11.78, 7.17], [6.25, 1.39, 7.24], [6.25, 4.5, 7.21], [6.25, 2.95, 9.05], [4.16, 4.49, 9.07], [8.33, 1.4, 9.08], [4.16, 11.78, 11.3], [6.25, 1.46, 11.29], [6.25, 4.43, 11.28], [6.25, 2.95, 13.36], [4.17, 4.42, 13.36], [4.17, 1.47, 13.36], [4.17, 0.0, 15.44], [6.25, 1.47, 15.44], [6.25, 4.42, 15.44], [6.25, 2.95, 17.52], [4.17, 4.42, 17.52], [4.17, 1.47, 17.52], [4.17, 11.77, 19.6], [6.25, 1.41, 19.59], [6.25, 4.48, 19.59], [6.24, 2.94, 21.68], [4.15, 4.37, 21.63], [4.15, 1.51, 21.64], [4.27, 0.1, 23.75], [6.25, 1.56, 23.75], [6.25, 4.32, 23.76], [4.15, 5.89, 7.17], [6.25, 7.28, 7.24], [6.25, 10.39, 7.21], [6.25, 8.84, 9.05], [4.16, 10.38, 9.07], [8.33, 7.29, 9.08], [4.16, 5.89, 11.3], [6.25, 7.35, 11.29], [6.25, 10.32, 11.28], [6.25, 8.84, 13.36], [4.17, 10.31, 13.36], [4.17, 7.37, 13.36], [4.17, 5.89, 15.44], [6.25, 7.37, 15.44], [6.25, 10.31, 15.44], [6.25, 8.84, 17.52], [4.17, 10.31, 17.52], [4.17, 7.37, 17.52], [4.17, 5.91, 19.6], [6.26, 7.43, 19.71], [6.26, 10.26, 19.71], [6.24, 8.84, 21.77], [4.16, 10.25, 21.64], [4.16, 7.43, 21.64], [4.27, 5.79, 23.75], [6.27, 7.14, 24.08], [6.27, 10.54, 24.07], [4.66, 4.91, 43.23], [2.45, 6.87, 43.14], [6.47, 6.87, 42.97], [0.08, 4.91, 43.08], [6.67, 6.87, 40.34], [4.41, 4.91, 40.37], [0.29, 4.91, 40.36], [2.2, 6.87, 40.29], [0.36, 4.91, 37.6], [6.46, 6.87, 37.55], [2.3, 6.87, 37.55], [4.23, 4.92, 37.5], [2.41, 6.87, 34.81], [0.17, 4.91, 34.76], [4.34, 4.91, 34.76], [6.27, 6.88, 34.7], [4.45, 4.91, 32.02], [2.22, 6.87, 31.96], [6.39, 6.87, 31.96], [8.32, 4.92, 31.91], [6.49, 6.87, 29.25], [4.23, 4.86, 29.14], [0.08, 4.88, 29.15], [1.99, 6.86, 29.19], [0.16, 4.93, 26.4], [6.22, 2.94, 25.81], [2.11, 2.94, 25.91], [4.04, 4.91, 26.34], [4.66, 8.83, 43.23], [2.45, 10.8, 43.14], [6.47, 10.8, 42.97], [0.08, 8.83, 43.08], [6.67, 10.8, 40.34], [4.41, 8.84, 40.37], [0.29, 8.83, 40.36], [2.2, 10.8, 40.29], [0.36, 8.83, 37.6], [6.46, 10.8, 37.55], [2.3, 10.8, 37.55], [4.23, 8.85, 37.5], [2.41, 10.8, 34.81], [0.17, 8.84, 34.76], [4.34, 8.84, 34.76], [6.27, 10.81, 34.7], [4.45, 8.83, 32.02], [2.22, 10.8, 31.96], [6.39, 10.8, 31.96], [8.32, 8.85, 31.91], [6.49, 10.81, 29.25], [4.24, 8.84, 29.19], [0.07, 8.84, 29.19], [1.99, 10.82, 29.19], [0.19, 8.84, 26.49], [6.23, 7.06, 26.41], [2.17, 6.95, 26.49], [4.05, 8.84, 26.41], [4.66, 0.98, 43.23], [2.45, 2.94, 43.14], [6.47, 2.94, 42.97], [0.08, 0.98, 43.08], [6.67, 2.94, 40.34], [4.41, 0.98, 40.37], [0.29, 0.98, 40.36], [2.2, 2.94, 40.29], [0.36, 0.98, 37.6], [6.46, 2.95, 37.55], [2.3, 2.94, 37.55], [4.23, 0.99, 37.5], [2.41, 2.94, 34.81], [0.17, 0.98, 34.76], [4.34, 0.98, 34.76], [6.27, 2.95, 34.7], [4.45, 0.98, 32.02], [2.22, 2.95, 31.96], [6.39, 2.94, 31.96], [8.32, 0.99, 31.91], [6.48, 2.95, 29.23], [4.23, 1.03, 29.14], [0.08, 1.02, 29.15], [1.98, 2.95, 28.92], [0.15, 0.96, 26.4], [6.24, 10.61, 26.41], [2.17, 10.73, 26.49], [4.04, 0.98, 26.34]], "relaxed_positions_A": [[8.32, 11.78, 7.17], [2.09, 1.39, 7.24], [2.08, 4.5, 7.21], [2.08, 2.95, 9.05], [8.33, 4.49, 9.07], [4.17, 1.4, 9.08], [8.33, 11.78, 11.3], [2.08, 1.46, 11.29], [2.09, 4.43, 11.28], [2.08, 2.95, 13.36], [0.0, 4.42, 13.36], [0.0, 1.47, 13.36], [0.0, 0.0, 15.44], [2.08, 1.47, 15.44], [2.08, 4.42, 15.44], [2.08, 2.95, 17.52], [0.0, 4.42, 17.52], [0.0, 1.47, 17.52], [8.32, 11.76, 19.6], [2.08, 1.45, 19.59], [2.09, 4.44, 19.59], [2.08, 2.95, 21.66], [0.01, 4.38, 21.6], [0.01, 1.51, 21.6], [8.25, 0.1, 23.69], [2.06, 1.69, 23.92], [2.06, 4.2, 23.92], [8.32, 5.89, 7.17], [2.09, 7.28, 7.24], [2.08, 10.39, 7.21], [2.08, 8.84, 9.05], [8.33, 10.38, 9.07], [4.17, 7.29, 9.08], [8.33, 5.89, 11.3], [2.08, 7.35, 11.29], [2.09, 10.32, 11.28], [2.08, 8.84, 13.36], [0.0, 10.31, 13.36], [0.0, 7.37, 13.36], [0.0, 5.89, 15.44], [2.08, 7.37, 15.44], [2.08, 10.31, 15.44], [2.08, 8.84, 17.52], [0.0, 10.31, 17.52], [0.0, 7.37, 17.52], [8.33, 5.92, 19.6], [2.08, 7.47, 19.7], [2.08, 10.21, 19.7], [2.1, 8.84, 21.71], [0.0, 10.27, 21.64], [0.01, 7.41, 21.64], [8.25, 5.8, 23.69], [2.06, 7.04, 24.23], [2.06, 10.64, 24.23], [4.15, 11.78, 7.17], [6.25, 1.39, 7.24], [6.25, 4.5, 7.21], [6.25, 2.95, 9.05], [4.16, 4.49, 9.07], [8.33, 1.4, 9.08], [4.16, 11.78, 11.3], [6.25, 1.46, 11.29], [6.25, 4.43, 11.28], [6.25, 2.95, 13.36], [4.17, 4.42, 13.36], [4.17, 1.47, 13.36], [4.17, 0.0, 15.44], [6.25, 1.47, 15.44], [6.25, 4.42, 15.44], [6.25, 2.95, 17.52], [4.17, 4.42, 17.52], [4.17, 1.47, 17.52], [4.17, 11.77, 19.61], [6.25, 1.41, 19.56], [6.25, 4.48, 19.56], [6.25, 2.94, 21.67], [4.16, 4.36, 21.6], [4.15, 1.53, 21.6], [4.27, 0.11, 23.72], [6.25, 1.58, 23.71], [6.26, 4.32, 23.71], [4.15, 5.89, 7.17], [6.25, 7.28, 7.24], [6.25, 10.39, 7.21], [6.25, 8.84, 9.05], [4.16, 10.38, 9.07], [8.33, 7.29, 9.08], [4.16, 5.89, 11.3], [6.25, 7.35, 11.29], [6.25, 10.32, 11.28], [6.25, 8.84, 13.36], [4.17, 10.31, 13.36], [4.17, 7.37, 13.36], [4.17, 5.89, 15.44], [6.25, 7.37, 15.44], [6.25, 10.31, 15.44], [6.25, 8.84, 17.52], [4.17, 10.31, 17.52], [4.17, 7.37, 17.52], [4.18, 5.91, 19.61], [6.26, 7.44, 19.69], [6.26, 10.24, 19.69], [6.24, 8.84, 21.79], [4.16, 10.24, 21.6], [4.16, 7.44, 21.6], [4.27, 5.79, 23.72], [6.27, 7.14, 24.03], [6.27, 10.54, 24.03], [4.65, 4.9, 43.18], [2.44, 6.87, 43.09], [6.46, 6.87, 42.92], [0.07, 4.9, 43.03], [6.66, 6.87, 40.29], [4.4, 4.91, 40.32], [0.28, 4.9, 40.31], [2.19, 6.87, 40.24], [0.35, 4.9, 37.55], [6.45, 6.87, 37.5], [2.29, 6.87, 37.5], [4.22, 4.92, 37.45], [2.4, 6.87, 34.76], [0.16, 4.91, 34.71], [4.33, 4.91, 34.71], [6.26, 6.88, 34.65], [4.44, 4.9, 31.97], [2.21, 6.87, 31.91], [6.38, 6.87, 31.91], [8.31, 4.92, 31.86], [6.48, 6.87, 29.19], [4.23, 4.86, 29.11], [0.07, 4.88, 29.12], [1.98, 6.86, 29.13], [0.15, 4.94, 26.34], [6.23, 2.95, 25.79], [2.1, 2.95, 25.86], [4.05, 4.91, 26.29], [4.65, 8.83, 43.18], [2.44, 10.8, 43.09], [6.46, 10.8, 42.92], [0.07, 8.83, 43.03], [6.66, 10.8, 40.29], [4.4, 8.84, 40.32], [0.28, 8.83, 40.31], [2.19, 10.8, 40.24], [0.35, 8.83, 37.55], [6.45, 10.8, 37.5], [2.29, 10.8, 37.5], [4.22, 8.84, 37.45], [2.4, 10.8, 34.76], [0.16, 8.84, 34.71], [4.33, 8.84, 34.71], [6.26, 10.81, 34.65], [4.44, 8.83, 31.97], [2.21, 10.8, 31.91], [6.38, 10.8, 31.91], [8.31, 8.84, 31.86], [6.48, 10.81, 29.19], [4.25, 8.84, 29.15], [0.06, 8.84, 29.15], [1.98, 10.82, 29.13], [0.19, 8.84, 26.42], [6.24, 7.06, 26.38], [2.17, 6.95, 26.45], [4.04, 8.84, 26.32], [4.65, 0.98, 43.18], [2.44, 2.94, 43.09], [6.46, 2.94, 42.92], [0.07, 0.98, 43.03], [6.66, 2.94, 40.29], [4.4, 0.98, 40.32], [0.28, 0.98, 40.31], [2.19, 2.94, 40.24], [0.35, 0.98, 37.55], [6.45, 2.94, 37.5], [2.29, 2.94, 37.5], [4.22, 0.99, 37.45], [2.4, 2.94, 34.76], [0.16, 0.98, 34.71], [4.33, 0.98, 34.71], [6.26, 2.95, 34.65], [4.44, 0.98, 31.97], [2.21, 2.94, 31.91], [6.38, 2.94, 31.91], [8.31, 0.99, 31.86], [6.48, 2.95, 29.17], [4.23, 1.03, 29.11], [0.07, 1.02, 29.12], [1.98, 2.95, 28.85], [0.15, 0.96, 26.34], [6.24, 10.61, 26.38], [2.17, 10.73, 26.45], [4.05, 0.98, 26.29]], "largest_force_eV_per_A": 0.048}, "notes_on_the_results": {"warnings": ["The comparison with measurements had no search of the whole zone, and took every spin–orbit shift from r²SCAN, so it doesn't test how the edges of PbF₂ are found here."]}, "run_times": ["structure search with the learned potential PET-MAD and D3 (192 atoms): 433 s on 16 vCPUs (AMD EPYC).", "r²SCAN+rVV10 potentials and edges of a bulk crystal in our DFT code, 2 runs (3 to 4 atoms): 5 to 6 s each on 16 vCPUs (AMD EPYC).", "HSE06 band edges of a bulk crystal in our DFT code, 2 runs (3 to 4 atoms): 6 s each on 16 vCPUs (AMD EPYC).", "r²SCAN+rVV10 relaxation of a slab in our DFT code, 3 runs (84 to 192 atoms): 39 to 559 s each on 16 vCPUs (AMD EPYC, Intel Xeon).", "r²SCAN+rVV10 single point of a slab in our DFT code, 3 runs (84 to 192 atoms): 31 to 184 s each on 16 vCPUs (AMD EPYC).", "HSE06 band edges of PbF₂, at listed points and over the zone, in our DFT code (3 atoms): 8 s on 16 vCPUs (AMD EPYC).", "HSE06 band edges of PbF₂ over the zone, without and with spin–orbit coupling, each started from r²SCAN, in our DFT code (3 atoms): 28 s on 16 vCPUs (Intel Xeon).", "HSE06 band edges of NaYS₂, at listed points and over the zone, in our DFT code (4 atoms): 10 s on 16 vCPUs (AMD EPYC)."]}